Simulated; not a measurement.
{"formula": "Sr3ZnAl4O10", "space_group": "Pca2_1", "property": "effective masses", "method": {"name": "r²SCAN without spin–orbit coupling or phonons, as the bare bands' conductivity masses, averaged over each edge's carriers at 300 K", "program": "The DFT code and BoltzTraP2 26.3.1", "known_error": "We have no test on bands as narrow as its holes', whose masses depend strongly on the functional, and whose real carriers often hop as small polarons, while in our tests the electrons' masses of 12 semiconductors were 8% off HSE06's."}, "notes": ["A carrier's mass is the harmonic mean over directions.", "The distance to the next band is the least at one k-point, among the states within 0.1 eV of the edge.", "Values are capped at 50 mₑ. A heavier mass is only rough, and the interpolation's noise can make it far too light.", "Coordinates of k are in the reciprocal axes of the conventional cell.", "The remaining notes are on the crystal's structure and ground state.", "The gap in r²SCAN is typically 20 to 30% too narrow, by our tests."], "values": {"electron_mass_mₑ": 0.44, "electron_masses_by_direction_mₑ": {"along a": 0.43, "along b": 0.44, "along c": 0.44}, "electron_density_of_states_mass_mₑ": 0.43, "effective_density_of_conduction_states_at_300_K_per_cm3": 7.1e+18, "conduction_bottom_at": "Γ", "distance_to_the_next_conduction_band_eV": 0.51, "hole_mass_mₑ": 10, "hole_masses_by_direction_mₑ": {"along c": 4.1, "along b": 18, "along a": "over 50"}, "hole_density_of_states_mass_mₑ": 11, "effective_density_of_valence_states_at_300_K_per_cm3": 9.3e+20, "valence_top_at": "zone-boundary point k = (0, 0.5, 0)", "distance_to_the_next_valence_band_eV": 0.0}, "structure": {"cell": {"a": 17.035, "b": 5.26, "c": 11.099}, "sites": [["Sr", "4a", 0.0985, 0.1762, 0], ["Sr", "4a", 0.104, 0.1806, 0.352], ["Sr", "4a", 0.2066, 0.2064, 0.669], ["Zn", "4a", 0.0792, 0.6221, 0.5241], ["Al", "4a", 0.0259, 0.1249, 0.675], ["Al", "4a", 0.0753, 0.6122, 0.8161], ["Al", "4a", 0.1676, 0.7325, 0.1746], ["Al", "4a", 0.2474, 0.6785, 0.9237], ["O", "4a", 0.0035, 0.505, 0.916], ["O", "4a", 0.0625, 0.9789, 0.5449], ["O", "4a", 0.0663, 0.944, 0.7959], ["O", "4a", 0.0644, 0.4364, 0.6805], ["O", "4a", 0.0755, 0.8871, 0.178], ["O", "4a", 0.165, 0.4049, 0.1723], ["O", "4a", 0.1677, 0.501, 0.8651], ["O", "4a", 0.1798, 0.4742, 0.4803], ["O", "4a", 0.2136, 0.8722, 0.045], ["O", "4a", 0.2167, 0.8672, 0.3023]], "relaxed_in": "r²SCAN", "starting_structure": "a guess, made by putting other elements into another crystal's structure, and relaxing or resizing it with learned potentials"}, "ground_state": {"method": "r²SCAN", "program": "dft", "energy_above_hull_meV_per_atom": 0, "magnetic_order": "none"}, "notes_on_the_results": {"notes": ["Holes, whose edge lies at the zone-boundary point k = (0, 0.5, 0): 4.13 mₑ along c, 18.5 along b and 350 along a, with a harmonic mean of 10.0. Their density-of-states mass, with all bands and valleys, is 11.1 mₑ. At the edge's own wavevector, the next band lies 0.01 eV lower. Among the states within 0.1 eV of the edge, that vertical distance falls to zero."]}, "run_times": {"this_property": ["r²SCAN single point with band energies, 7 runs (72 atoms, 12 k-points): from 24 s (bands at 1 k-point) to 8.5 min (bands at 320 k-points) on 16 vCPUs, summing to 28 min.", "BoltzTraP2, band interpolation and Boltzmann transport (72 atoms, 22 bands, 354 irreducible k-points): 7 s on 4 vCPUs (Intel Xeon).", "Together these used 7.6 vCPU-hours."]}}